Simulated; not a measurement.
{"formula": "Tc2O3Br4", "space_group": "C2/m", "property": "orbital make-up of the electronic states", "method": {"name": "r²SCAN+rVV10, with Löwdin's projections of the states", "program": "our DFT code", "known_error": "In our tests on 61 crystals, our DFT code and VASP agreed within 0.05 eV on a centre and 1 point on a share nine times in ten, but another choice of orbitals often changes a share by 10 to 60% of itself, and typically moves a centre by 0.1 eV, or by 0.3 for an early metal's d and 0.7 for a metal's p."}, "notes": ["Our DFT code projects the states on free atoms' orbitals, made orthogonal by Löwdin's method, and our own script averages over energy, so counts and shares are approximate.", "A shell's centre is the mean energy of the middle 80% of its filled states, over all its element's atoms, and its marks are the means around their 10% and 90% points. Its count includes its share of the bonds, so a formally empty shell has one too.", "What a shell has below the lowest energy that is counted, as in the 2s bands of N, O and F, is left out, so its count can be short.", "Energies are from the Fermi level, and states are counted down to −12 eV. A shell may have gaps between its marks, so its centre is a mean and needn't be a level. Weight in a distant band can pull a mark far out, and the centre too.", "Densities of states are of both spins, and are converged to about 5%, except beside narrow peaks and in dips. Those at the Fermi level are averaged over about 0.1 eV, so beside a steep edge they take in its tail.", "The rest of the states lies in shells that aren't named, such as most elements' outer s, or in no orbital, as between the atoms. Most metals' empty p shells aren't projected on, so their neighbours' counts and shares take in part of that weight.", "These states are calculated without spin–orbit coupling, which would split Br 4p.", "The remaining notes are on the crystal's structure and ground state.", "Without a U, r²SCAN+rVV10 can turn an insulating oxide or halide with moments into a metal.", "r²SCAN+rVV10 can give a metal moments that are too large, or that the real one lacks, and can choose the wrong order."], "values": {"filled_shells": {"Tc 4d": {"electrons_per_atom": 4.9, "centre_eV": -4.28, "lower_mark_eV": -7.6, "upper_mark_eV": -0.8}, "O 2p": {"electrons_per_atom": 4.7, "centre_eV": -5.16, "lower_mark_eV": -7.8, "upper_mark_eV": -2.2}, "Br 4p": {"electrons_per_atom": 5.2, "centre_eV": -2.66, "lower_mark_eV": -4.8, "upper_mark_eV": -1.1}}, "states_at_the_fermi_level_per_eV_per_atom": 0.11, "mean_states_per_eV_per_atom_in_ranges_from_the_fermi_level": {"−1.5 to 0 eV": 0.44, "−0.3 to 0 eV": 0.12, "0 to 0.3 eV": 0.24, "0 to 1.5 eV": 0.48}, "shares_at_the_fermi_level_percent": {"Tc 4d": 57, "O 2p": 33, "Br 4p": 8, "the rest": 2}, "states_at_the_fermi_level_per_eV_per_atom_of_its_element": {"Tc 4d": 0.28, "O 2p": 0.11, "Br 4p": 0.02}}, "structure": {"cell": {"a": 15.984, "b": 3.701, "c": 6.851, "beta": 99.81}, "sites": [["Tc", "4i", 0.0496, 0, 0.2604], ["O", "2a", 0, 0, 0], ["O", "4i", 0.4512, 0, 0.7281], ["Br", "4i", 0.1014, 0, 0.6417], ["Br", "4i", 0.1968, 0, 0.2106]], "relaxed_in": "r²SCAN+rVV10", "starting_structure": "a guess, made by putting other elements into another crystal's structure, and relaxing or resizing it with learned potentials"}, "ground_state": {"method": "r²SCAN+rVV10", "program": "our DFT code", "energy_above_hull_meV_per_atom": 18, "magnetic_order": "antiferromagnetic"}, "notes_on_the_results": {"notes": ["Within 1.5 eV of the Fermi level the density of states, per eV and atom and averaged over about 0.1 eV, is highest (1.19) at +0.90 eV. It stays above half of that from +0.73 to +1.08 eV. Within 1.5 eV of the Fermi level it is lowest (0.10) at −1.10 eV.", "The remaining notes are on the crystal's structure and ground state.", "The crystal's relaxation began in space group P-1 with 9 atoms in the primitive cell, and ended within 0.03 Å of the higher symmetry of space group C2/m."]}, "run_times": {"this_property": ["Our DFT code, r²SCAN+rVV10 single point with density of states (9 atoms, 300 k-points, 1,620-point k-mesh for the density of states, spin-polarised): 4.0 min on 16 vCPUs (AMD EPYC)."]}}